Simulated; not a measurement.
{"material": "I-42m Cu₂ZnGeSe₄(001) on Pnma Sb₂S₃(100)", "family": "junctions of semiconductors and insulators", "design": {"substrate": "Sb2S3", "film": "Cu2ZnGeSe4", "fit": 1}, "method": "One abrupt interface between two stoichiometric slabs in vacuum, at 0 K, with the film strained to the substrate. Indices are on the axes of each space group's standard setting. Each crystal was relaxed beforehand in r²SCAN+rVV10 in VASP. The learned potential PET-MAD ranked its faces and endings, and with D3 chose the arrangement, and but for magnetic metals and some other magnets set the film's thinning and inner displacements and each slab's far face, which DFT holds as they are. r²SCAN+rVV10 in our DFT code (PAW, 480 eV, dipole correction) relaxed up to 6 Å on each side of the interface, and the same atoms of each slab alone, for up to three pairs of endings. The values are those of the pair with the highest work of separation less the cost of its two cuts, which is the potential's less what the bare slabs gain in DFT. Band edges are those of the unstrained bulk crystals in HSE06, plus any spin–orbit shift from r²SCAN in VASP, lined up by the atoms' potentials in each slab's middle, and followed to the interface along any field there.", "check_against_measurements": {"summary": "The valence offsets were compared with published measurements on 103 pairs, whatever face was measured, and the conduction offsets on 40, many of them derived from measured gaps. They were 0.91 and 0.93 eV off (root mean square). Half of the valence offsets were within 0.38 eV, but 19 missed by over 1 eV, and the worst by 3.9 eV. Sorted afterwards, those with a face that is said to be made neutral by a partly filled plane, or with a warning of a field, did no better than predicting no change, and those with a gap of over 6 eV were about 1.2 eV off. The work and the dipole are unchecked. About a fifth of the library was added after this comparison: most of its magnets, ordered alloys and semimetals, every crystal of over 24 atoms, and those with Pr, Nd or a noble gas.", "properties": {"valence offset": {"bar": "missed, with a mean error in a change of 0.92 eV, against a bar of 0.35 and 1.76 for predicting no change", "least_change_taken_as_resolved": "0.95 eV"}, "conduction offset": {"bar": "missed, with a mean error in a change of 0.70 eV, against a bar of 0.35 and 1.42 for predicting no change", "least_change_taken_as_resolved": "0.95 eV"}}}, "warnings": ["Nothing tests how far the two crystals would react in time, or whether this interface could be grown. Other faces, endings or oxygen contents can give very different values."], "caution": "Some of these results are doubtful; see the notes after them.", "substrate": {"formula": "Sb2S3", "space_group": "Pnma", "lattice_lengths_A": [11.443, 3.839, 11.22], "face": "(100)", "cells_in_the_ending": 1, "outer_planes_before_relaxing": "S, SbS at 0.8 Å, SbS at 1.9 Å, SbS at 2.8 Å", "on_the_relaxed_bare_face": "each element's outermost atom lies at a depth of 0.0 Å for S and 0.7 Å for Sb", "hse06_gap_eV": 1.78, "r2scan_rvv10_gap_without_spin_orbit_coupling_eV": 1.47, "spin_orbit_coupling_included": true, "bare_ionisation_energy_eV": 5.78, "bare_electron_affinity_eV": 4.0}, "film": {"formula": "Cu2ZnGeSe4", "space_group": "I-42m", "lattice_lengths_A": [5.562, 5.562, 11.136], "face": "(001)", "cells_in_the_ending": 1, "outer_planes_before_relaxing": "Cu, Se₂ at 1.3 Å, ZnGe at 2.8 Å (the cut goes through a plane of Cu₂, and leaves it partly filled, with Cu)", "on_the_relaxed_bare_face": "each element's outermost atom lies at a depth of 0.0 Å for Cu, 0.3 Å for Se, 1.7 Å for Zn and 1.8 Å for Ge", "note": "The lattice lengths are the unstrained crystal's, and the bare levels the strained film's.", "hse06_gap_eV": 0.8, "r2scan_rvv10_gap_without_spin_orbit_coupling_eV": 0.11, "spin_orbit_coupling_included": true, "bare_ionisation_energy_eV": 5.03, "bare_electron_affinity_eV": 4.23}, "fit": "3 cells of Cu₂ZnGeSe₄(001) on 2 of Sb₂S₃(100), with [1-10] along [010], in 86.1 Å² and 176 atoms; the film is strained by −2.4% and −4.9% in the plane and +4.5% along its normal", "values": {"valence_offset_eV": 1.13, "conduction_offset_eV": 0.15, "work_of_separation_J_per_m2": 0.41, "shortest_distance_across_A": 2.22, "interface_dipole_eV": 0.38, "alignment": "between types I and II, as the two conduction edges are nearly level"}, "standard_errors": {}, "definitions": {"valence_offset_eV": "The film's valence edge less the substrate's.", "conduction_offset_eV": "The film's conduction edge less the substrate's.", "work_of_separation_J_per_m2": "The energy to part the interface into two relaxed slabs, with the film still strained.", "shortest_distance_across_A": "The shortest distance between an atom of the substrate and one of the film.", "interface_dipole_eV": "How far joining raises the film's levels against the substrate's, from where a common vacuum level puts them."}, "search": ["the learned potential PET-MAD, with D3's dispersion, relaxed 32 placings, and has a work of separation of 0.49 J/m² for this one", "Sb₂S₃ ends, before relaxing and in one cell of its face, in S, SbS at 0.8 Å, SbS at 1.9 Å, SbS at 2.8 Å", "Cu₂ZnGeSe₄ ends, before relaxing and in one cell of its face, in Cu, Se₂ at 1.3 Å, ZnGe at 2.8 Å (the cut goes through a plane of Cu₂, and leaves it partly filled, with Cu)"], "other_endings": [], "bonding": "shortest distance across 2.22 Å (Cu–S, the film's atom first); contacts within 1.17 times their covalent radii and 0.7 Å of both atoms' shortest: Cu–S 3.5 per nm² at 2.22–2.40 Å, Cu–Sb 1.2 per nm² at 2.86 Å", "structure": {"cell_A": [[-7.678, 0.0, 0.0], [-3.839, -11.22, 0.0], [0.0, 0.0, 60.48]], "symbols": "S Sb S S Sb Sb S S Sb S S Sb S S Sb Sb S S Sb S S Sb S S Sb Sb S S Sb S S Sb S S Sb Sb S S Sb S S Sb S S Sb Sb S S Sb S S Sb S S Sb Sb S S Sb S S Sb S S Sb Sb S S Sb S S Sb S S Sb Sb S S Sb S Cu Se Se Zn Ge Se Se Cu Cu Se Se Zn Ge Se Se Cu Cu Se Se Zn Ge Se Se Cu Cu Se Se Zn Ge Se Se Cu Cu Se Se Zn Ge Se Se Cu Cu Se Se Zn Ge Se Se Cu Cu Se Se Zn Ge Se Se Cu Cu Se Se Zn Ge Se Se Cu Cu Se Se Zn Ge Se Se Cu Cu Se Se Zn Ge Se Se Cu Cu Se Se Zn Ge Se Se Cu Cu Se Se Zn Ge Se Se Cu", "substrate_atoms": 80, "positions_from_the_learned_potential_A": [[-6.73, -9.14, 7.68], [-4.81, -10.79, 8.37], [-4.81, -6.27, 8.42], [-6.72, -1.45, 9.5], [-6.73, -7.39, 9.61], [-4.8, -3.62, 10.36], [-4.8, -9.91, 10.64], [-6.72, -4.97, 11.39], [-6.73, -0.42, 11.73], [-4.8, -2.2, 12.41], [-6.72, -7.75, 13.41], [-4.8, -6.0, 14.06], [-4.8, -10.54, 14.34], [-6.72, -4.24, 15.18], [-6.72, -9.27, 15.43], [-4.8, -1.95, 16.08], [-4.8, -6.98, 16.33], [-6.72, -0.68, 17.18], [-6.72, -5.22, 17.45], [-4.8, -3.47, 18.1], [-6.72, -9.08, 19.13], [-4.8, -10.83, 19.79], [-4.8, -6.29, 20.06], [-6.72, -1.37, 20.91], [-6.72, -7.56, 21.15], [-4.8, -3.66, 21.81], [-4.8, -9.85, 22.05], [-6.72, -4.93, 22.9], [-6.72, -0.39, 23.17], [-4.8, -2.14, 23.82], [-6.7, -7.73, 24.86], [-4.75, -5.98, 25.46], [-4.79, -10.52, 25.84], [-6.72, -4.17, 26.59], [-6.7, -9.23, 26.89], [-4.81, -1.83, 27.66], [-4.76, -6.97, 27.75], [-6.7, -0.62, 28.76], [-6.7, -5.27, 28.78], [-4.79, -3.52, 29.59], [-10.57, -9.14, 7.68], [-8.65, -10.79, 8.37], [-8.65, -6.27, 8.42], [-2.88, -1.45, 9.5], [-2.89, -7.39, 9.61], [-8.64, -3.62, 10.36], [-8.64, -9.91, 10.64], [-2.88, -4.97, 11.39], [-2.89, -0.42, 11.73], [-0.97, -2.2, 12.41], [-2.88, -7.75, 13.41], [-8.64, -6.0, 14.06], [-8.64, -10.54, 14.34], [-2.88, -4.24, 15.18], [-10.56, -9.27, 15.43], [-0.96, -1.95, 16.08], [-8.64, -6.98, 16.33], [-2.88, -0.68, 17.18], [-2.88, -5.22, 17.45], [-8.64, -3.47, 18.1], [-10.56, -9.08, 19.13], [-8.64, -10.83, 19.79], [-8.64, -6.29, 20.06], [-2.88, -1.37, 20.91], [-2.88, -7.56, 21.15], [-8.64, -3.66, 21.81], [-8.64, -9.85, 22.05], [-2.88, -4.93, 22.9], [-2.88, -0.39, 23.17], [-0.96, -2.14, 23.82], [-2.87, -7.74, 24.86], [-8.62, -5.93, 25.48], [-8.62, -10.52, 25.84], [-2.86, -4.22, 26.63], [-10.55, -9.25, 26.9], [-0.9, -1.87, 27.65], [-8.64, -6.98, 27.74], [-2.87, -0.5, 28.74], [-2.85, -5.27, 28.85], [-8.62, -3.48, 29.61], [-6.74, -7.36, 52.8], [-4.54, -7.31, 52.56], [-5.09, -11.17, 52.56], [-4.81, -9.24, 51.08], [-8.65, -9.24, 51.03], [-6.75, -9.23, 49.57], [-10.55, -9.25, 49.56], [-6.73, -11.11, 48.12], [-6.73, -7.37, 48.11], [-4.82, -11.09, 46.73], [-4.81, -7.39, 46.73], [-8.65, -9.24, 45.22], [-4.81, -9.24, 45.22], [-10.6, -9.24, 43.75], [-6.7, -9.24, 43.75], [-6.73, -7.37, 42.3], [-6.73, -11.11, 42.29], [-4.82, -7.35, 40.91], [-4.81, -11.13, 40.91], [-4.81, -9.24, 39.4], [-8.65, -9.24, 39.4], [-6.76, -9.24, 37.93], [-10.54, -9.24, 37.93], [-6.75, -11.1, 36.47], [-6.73, -7.38, 36.43], [-4.84, -11.05, 35.08], [-4.8, -7.43, 35.03], [-8.66, -9.26, 33.38], [-4.86, -9.28, 33.46], [-10.68, -9.52, 31.94], [-6.69, -9.13, 31.92], [-2.91, -7.31, 31.75], [-10.57, -11.1, 52.8], [-8.38, -11.05, 52.56], [-5.09, -3.69, 52.56], [-4.81, -1.76, 51.08], [-0.98, -1.76, 51.03], [-6.75, -1.74, 49.57], [-2.87, -1.77, 49.56], [-6.73, -3.63, 48.12], [-10.57, -11.11, 48.11], [-4.82, -3.61, 46.73], [-8.65, -11.13, 46.73], [-0.97, -1.76, 45.22], [-4.81, -1.76, 45.22], [-2.92, -1.76, 43.75], [-6.7, -1.76, 43.75], [-10.57, -11.11, 42.3], [-6.73, -3.63, 42.29], [-8.65, -11.09, 40.91], [-4.81, -3.65, 40.91], [-4.81, -1.76, 39.4], [-0.98, -1.76, 39.4], [-6.76, -1.76, 37.93], [-2.86, -1.76, 37.93], [-6.7, -3.63, 36.5], [-10.58, -11.1, 36.44], [-4.8, -3.59, 35.14], [-8.65, -11.05, 35.07], [-0.95, -1.75, 33.6], [-4.79, -1.73, 33.65], [-2.94, -1.91, 32.23], [-6.65, -1.57, 32.23], [-2.9, -0.0, 30.9], [-2.9, -3.62, 52.8], [-8.38, -3.57, 52.56], [-8.92, -7.43, 52.56], [-8.65, -5.5, 51.08], [-4.82, -5.5, 51.03], [-2.92, -5.48, 49.57], [-6.71, -5.51, 49.56], [-2.9, -7.37, 48.12], [-2.89, -3.63, 48.11], [-8.65, -7.35, 46.73], [-8.65, -3.65, 46.73], [-4.81, -5.5, 45.22], [-8.65, -5.5, 45.22], [-6.76, -5.5, 43.75], [-2.86, -5.5, 43.75], [-2.9, -3.63, 42.3], [-2.89, -7.37, 42.29], [-8.65, -3.61, 40.91], [-8.65, -7.39, 40.91], [-8.65, -5.5, 39.4], [-4.81, -5.5, 39.4], [-2.92, -5.5, 37.93], [-6.7, -5.5, 37.93], [-2.89, -7.37, 36.44], [-2.87, -3.63, 36.47], [-8.66, -7.4, 35.03], [-8.61, -3.63, 35.15], [-4.81, -5.47, 33.6], [-8.6, -5.47, 33.65], [-6.76, -5.65, 32.17], [-2.8, -5.15, 32.21], [-6.69, -3.57, 31.04]], "relaxed_positions_A": [[-6.73, -9.14, 7.68], [-4.81, -10.79, 8.37], [-4.81, -6.27, 8.42], [-6.72, -1.45, 9.5], [-6.73, -7.39, 9.61], [-4.8, -3.62, 10.36], [-4.8, -9.91, 10.64], [-6.72, -4.97, 11.39], [-6.73, -0.42, 11.73], [-4.8, -2.2, 12.41], [-6.72, -7.75, 13.41], [-4.8, -6.0, 14.06], [-4.8, -10.54, 14.34], [-6.72, -4.24, 15.18], [-6.72, -9.27, 15.43], [-4.8, -1.95, 16.08], [-4.8, -6.98, 16.33], [-6.72, -0.68, 17.18], [-6.72, -5.22, 17.45], [-4.8, -3.47, 18.1], [-6.72, -9.08, 19.13], [-4.8, -10.83, 19.79], [-4.8, -6.29, 20.06], [-6.72, -1.37, 20.91], [-6.72, -7.56, 21.15], [-4.8, -3.66, 21.81], [-4.8, -9.85, 22.05], [-6.72, -4.93, 22.9], [-6.72, -0.39, 23.17], [-4.8, -2.14, 23.82], [-6.7, -7.73, 24.84], [-4.76, -5.98, 25.47], [-4.79, -10.54, 25.8], [-6.72, -4.19, 26.58], [-6.7, -9.25, 26.86], [-4.8, -1.84, 27.68], [-4.76, -6.99, 27.73], [-6.7, -0.6, 28.75], [-6.7, -5.27, 28.8], [-4.82, -3.52, 29.61], [-10.57, -9.14, 7.68], [-8.65, -10.79, 8.37], [-8.65, -6.27, 8.42], [-2.88, -1.45, 9.5], [-2.89, -7.39, 9.61], [-8.64, -3.62, 10.36], [-8.64, -9.91, 10.64], [-2.88, -4.97, 11.39], [-2.89, -0.42, 11.73], [-0.97, -2.2, 12.41], [-2.88, -7.75, 13.41], [-8.64, -6.0, 14.06], [-8.64, -10.54, 14.34], [-2.88, -4.24, 15.18], [-10.56, -9.27, 15.43], [-0.96, -1.95, 16.08], [-8.64, -6.98, 16.33], [-2.88, -0.68, 17.18], [-2.88, -5.22, 17.45], [-8.64, -3.47, 18.1], [-10.56, -9.08, 19.13], [-8.64, -10.83, 19.79], [-8.64, -6.29, 20.06], [-2.88, -1.37, 20.91], [-2.88, -7.56, 21.15], [-8.64, -3.66, 21.81], [-8.64, -9.85, 22.05], [-2.88, -4.93, 22.9], [-2.88, -0.39, 23.17], [-0.96, -2.14, 23.82], [-2.87, -7.75, 24.84], [-8.63, -5.94, 25.49], [-8.62, -10.55, 25.8], [-2.86, -4.23, 26.62], [-10.55, -9.26, 26.87], [-0.92, -1.86, 27.67], [-8.65, -7.0, 27.73], [-2.87, -0.48, 28.75], [-2.85, -5.25, 28.87], [-8.59, -3.48, 29.62], [-6.73, -7.35, 52.79], [-4.54, -7.31, 52.56], [-5.08, -11.16, 52.55], [-4.8, -9.23, 51.08], [-8.65, -9.24, 51.03], [-6.75, -9.22, 49.56], [-10.54, -9.24, 49.56], [-6.73, -11.1, 48.11], [-6.73, -7.36, 48.11], [-4.81, -11.08, 46.72], [-4.81, -7.39, 46.72], [-8.65, -9.23, 45.21], [-4.81, -9.23, 45.22], [-10.6, -9.23, 43.75], [-6.7, -9.23, 43.74], [-6.73, -7.36, 42.29], [-6.73, -11.1, 42.29], [-4.81, -7.34, 40.9], [-4.81, -11.13, 40.9], [-4.81, -9.23, 39.39], [-8.65, -9.23, 39.4], [-6.76, -9.23, 37.93], [-10.54, -9.23, 37.92], [-6.75, -11.1, 36.48], [-6.74, -7.37, 36.43], [-4.84, -11.06, 35.1], [-4.81, -7.42, 35.03], [-8.67, -9.26, 33.39], [-4.87, -9.29, 33.5], [-10.69, -9.52, 31.94], [-6.7, -9.13, 31.93], [-2.92, -7.33, 31.77], [-10.57, -11.09, 52.79], [-8.38, -11.05, 52.56], [-5.08, -3.68, 52.55], [-4.8, -1.75, 51.08], [-0.97, -1.76, 51.03], [-6.75, -1.74, 49.56], [-2.87, -1.76, 49.56], [-6.73, -3.62, 48.11], [-10.57, -11.1, 48.11], [-4.81, -3.6, 46.72], [-8.64, -11.13, 46.72], [-0.97, -1.75, 45.21], [-4.81, -1.75, 45.22], [-2.92, -1.75, 43.75], [-6.7, -1.75, 43.74], [-10.57, -11.1, 42.29], [-6.73, -3.62, 42.29], [-8.65, -11.08, 40.9], [-4.81, -3.65, 40.9], [-4.81, -1.75, 39.39], [-0.97, -1.75, 39.4], [-6.76, -1.75, 37.93], [-2.86, -1.75, 37.92], [-6.69, -3.62, 36.51], [-10.58, -11.1, 36.45], [-4.8, -3.6, 35.14], [-8.65, -11.04, 35.08], [-0.96, -1.75, 33.61], [-4.79, -1.73, 33.68], [-2.94, -1.92, 32.22], [-6.65, -1.55, 32.23], [-2.89, -0.0, 30.92], [-2.89, -3.61, 52.79], [-8.38, -3.57, 52.56], [-8.92, -7.42, 52.55], [-8.64, -5.49, 51.08], [-4.81, -5.5, 51.03], [-2.91, -5.48, 49.56], [-6.7, -5.5, 49.56], [-2.89, -7.36, 48.11], [-2.89, -3.62, 48.11], [-8.65, -7.34, 46.72], [-8.64, -3.65, 46.72], [-4.81, -5.49, 45.21], [-8.65, -5.49, 45.22], [-6.76, -5.49, 43.75], [-2.86, -5.49, 43.74], [-2.89, -3.62, 42.29], [-2.89, -7.36, 42.29], [-8.65, -3.6, 40.9], [-8.64, -7.39, 40.9], [-8.65, -5.49, 39.39], [-4.81, -5.49, 39.4], [-2.92, -5.49, 37.93], [-6.7, -5.49, 37.92], [-2.89, -7.36, 36.45], [-2.87, -3.62, 36.48], [-8.66, -7.4, 35.03], [-8.6, -3.62, 35.16], [-4.8, -5.47, 33.6], [-8.6, -5.46, 33.67], [-6.76, -5.65, 32.16], [-2.8, -5.16, 32.19], [-6.69, -3.56, 31.09]], "largest_force_eV_per_A": 0.034}, "notes_on_the_results": {"known_limit": "Our DFT code often warns that a k-mesh, which is shifted off Γ, lacks the crystal's symmetry. For 107 bulk crystals with that warning, the HSE06 gaps were within 0.1 eV of VASP's. Its effect on the slabs is untested. ", "warnings": ["Cu₂ZnGeSe₄'s bare levels, and so the dipole, are those of its partly filled plane, and may be far from a real surface's. So may the line-up, where the crystals hardly bond."]}, "run_times": ["structure search with the learned potential PET-MAD and D3 (176 atoms): 355 s on 16 vCPUs (AMD EPYC).", "r²SCAN+rVV10 potentials and edges of a bulk crystal in our DFT code, 2 runs (8 to 20 atoms): 6 to 9 s each on 16 vCPUs (AMD EPYC, Intel Xeon).", "HSE06 band edges of a bulk crystal in our DFT code, 2 runs (8 to 20 atoms): 12 to 18 s each on 16 vCPUs (AMD EPYC).", "r²SCAN+rVV10 relaxation of a slab in our DFT code, 3 runs (80 to 176 atoms): 71 to 488 s each on 16 vCPUs (AMD EPYC, Intel Xeon).", "r²SCAN+rVV10 single point of a slab in our DFT code, 3 runs (80 to 176 atoms): 49 to 311 s each on 16 vCPUs (AMD EPYC, Intel Xeon)."]}